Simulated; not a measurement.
{"formula": "K2ZrH6", "space_group": "Ama2", "property": "orbital make-up of the electronic states", "method": {"name": "r²SCAN, with Löwdin's projections of the states", "program": "our DFT code", "known_error": "In our tests on 61 crystals, our DFT code and VASP agreed within 0.05 eV on a centre and 1 point on a share nine times in ten, but another choice of orbitals often changes a share by 10 to 60% of itself, and typically moves a centre by 0.1 eV, or by 0.3 for an early metal's d and 0.7 for a metal's p."}, "notes": ["Our DFT code projects the states on free atoms' orbitals, made orthogonal by Löwdin's method, and our own script averages over energy, so counts and shares are approximate.", "A shell's centre is the mean energy of the middle 80% of its filled states, over all its element's atoms, and its marks are the means around their 10% and 90% points. Its count includes its share of the bonds, so a formally empty shell has one too.", "Energies are from the valence-band top, and states are counted down to −12 eV, or −17 for K 3p and Zr 4d. A shell may have gaps between its marks, so its centre is a mean and needn't be a level. Weight in a distant band can pull a mark far out, and the centre too.", "The shares of the highest filled and the lowest empty state are means over any states that are degenerate with them. Those within 0.3 eV can differ, since a flatter band nearby can outweigh that state.", "The rest of the states lies in shells that aren't named, such as most elements' outer s, or in no orbital, as between the atoms. Most metals' empty p shells aren't projected on, so their neighbours' counts and shares take in part of that weight.", "The remaining notes are on the crystal's structure and ground state.", "The gap in r²SCAN is typically 20 to 30% too narrow, by our tests."], "caution": "The crystal's structure or ground state is in some doubt; see the notes after the results.", "values": {"filled_shells": {"K 3p": {"electrons_per_atom": 6.0, "centre_eV": -12.59, "lower_mark_eV": -13.0, "upper_mark_eV": -12.3}, "Zr 4d": {"electrons_per_atom": 2.9, "centre_eV": -1.09, "lower_mark_eV": -1.9, "upper_mark_eV": -0.3}, "H 1s": {"electrons_per_atom": 1.3, "centre_eV": -1.39, "lower_mark_eV": -3.3, "upper_mark_eV": -0.4}}, "shares_within_0.3_eV_of_the_valence_band_top_percent": {"H 1s": 61, "Zr 4d": 37, "the rest": 3}, "shares_within_0.3_eV_of_the_conduction_band_bottom_percent": {"Zr 4d": 64, "H 1s": 12, "the rest": 25}, "shares_of_the_highest_filled_state_percent": {"H 1s": 60, "Zr 4d": 39, "the rest": 2}, "shares_of_the_lowest_empty_state_percent": {"Zr 4d": 59, "H 1s": 17, "the rest": 25}}, "structure": {"cell": {"a": 6.399, "b": 11.488, "c": 6.448}, "sites": [["K", "8c", 0.0034, 0.163, 0], ["Zr", "4b", 0.25, 0.4611, 0.0308], ["H", "4a", 0, 0, 0.3154], ["H", "4b", 0.25, 0.3155, 0.1827], ["H", "4b", 0.25, 0.3284, 0.8329], ["H", "4b", 0.25, 0.4866, 0.3325], ["H", "8c", 0.0518, 0.0941, 0.5938]], "relaxed_in": "r²SCAN", "starting_structure": "a guess, made by putting other elements into another crystal's structure, and relaxing or resizing it with learned potentials"}, "ground_state": {"method": "r²SCAN", "program": "our DFT code", "energy_above_hull_meV_per_atom": 9, "magnetic_order": "none"}, "notes_on_the_results": {"notes": ["The highest energy at which K 3p holds most of the states is −12.17 eV, and the next band begins 7.10 eV above that.", "The remaining notes are on the crystal's structure and ground state.", "The crystal's relaxation began in space group Cc with 18 atoms in the primitive cell, and ended within 0.03 Å of the higher symmetry of space group Ama2.", "The crystal lies 9 meV per atom above another structure of this formula, one from our own calculations in space group P-62m."]}, "run_times": {"this_property": ["Our DFT code, r²SCAN single point with density of states (18 atoms, 100 k-points, 900-point k-mesh for the density of states): 29 s on 16 vCPUs (AMD EPYC)."]}}